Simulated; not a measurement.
{"series": "Thermal ALD on θ-CuAl₂(001) from Cu(P(CH3)3)Cp", "what_changes": "the co-reactant", "about": "These values are gathered from the members' own records, and the series may have further members that aren't given here. A pair of members is compared in the methods that have both. The methods disagree on it if two put it in opposite orders, each by more than any stated margin, and it's otherwise too close to tell if one is within that margin. Signs are counted likewise. A percentage is null where the mean size is within the margin. Agreement between methods doesn't show that they're right.", "quantities": [{"quantity": "the lowest temperature at which the film grows, limited or not, in K", "methods_and_checks": ["Our own mean-field simulations of thermal ALD on one face of the film, every 25 °C from 50 to 650 °C, with rate constants from plane-wave DFT: rev-vdW-DF2's structures and vibrations, and each functional's single points. Doses are 10 Pa of the precursor for 2 s and 100 Pa of each co-reactant for 10 s. optB88-vdW is close kin to rev-vdW-DF2, and RPBE has no dispersion, which can give a molecule a false barrier to landing. The model has only the film's own surface and buries free carbon only where a quantity says so, so it can miss the decomposition that ends a real window. It assumes that by-products never return, so that an uphill cycle can run, that a dose of Si or B limits itself, and that just one layer of a compound film can react in a cycle, and mixes freely. It also assumes that H and a co-reactant's own species don't crowd the precursor's, though in DFT's layers they do. Many windows rest on that, so a note gives rev-vdW-DF2's value with shared crowding where it differs. Each cycle has its own list of steps, whose choice can change a carbon-bearing precursor's growth hundreds of times, and decide whether there is any. A full layer can jam, since a step's products need their whole size in it, which can give a false lack of growth. Growth can be very sensitive to those sizes: making one residue 7% smaller cut one cycle's a hundredfold, and giving fragments that differ only in H their own sizes, in place of one, moved some onsets by over 200 K, in several functionals alike. Growth counts as the film's where it's near its composition, the precursor doesn't go on depositing with its residues, and no one foreign solid stays favoured, with over one atom a nm² of its foreign elements on the face, through all the doses (in unlimited growth, the precursor's) of the last cycle, or of most of the last ones where they swing. One usually is after some dose, so a real film may be impure. Growth doesn't count as self-limited where a longer dose of the precursor, or of a co-reactant with Al or Zn, was found to raise the deposit steeply, to several layers. All four functionals put every checked deposition from a halide, a carbonyl or RuO4 too far uphill, by about half of its enthalpy's mean size, so a lack of growth, or etching, may be false even where they agree. This model missed our pass mark against published processes (70% of each outcome right, and temperatures within 50 K, better than guessing their median and 75% in order). So did an earlier version, whose cases guided its changes. It ran at its own doses, on flat faces, and is fitted to no case, but wasn't built blind to any. Growth counted, self-limited or not, at any temperature that the paper tried, unless one foreign solid stayed favoured. The figures are rev-vdW-DF2's. Its new cases are too few for a pass. Of 6 processes that grew the metal, it grew it in 3, but all of those are just old cases with one more dose. In 6 that grew an oxide or a nitride, it grew no metal, but nothing else either. For 7 precursors, its temperatures of decomposition were a mean 219 K from the published ones (42% of the absolute temperature; +162 K with its sign), or 120 K (23%; +40 K) if their carbon can become graphite, against 85 K for guessing their median. Many of the published ones are only upper bounds, and one is disputed. On the old cases, which are no test of the changes, it grew the metal in 19 of the 24 that did (RPBE in 4, and rev-vdW-DF2 in 2 if every adsorbate crowds every other), and wrongly in 3 of the 11 that didn't. It was off by 78 K (16%; +58 K) in 18 lowest reported temperatures of growth, against 47 K for guessing, and by 267 K (50%; +255 K) in 8 of decomposition, or 126 K (24%; +37 K) with graphite, against 86 K. Temperatures outside 50 to 650 °C count as those ends, and without graphite 9 of the 15 precursors didn't decompose below 650 °C. Most of the processes that grew the metal burn the ligands of Ru, Rh or Ir, and none confirms the model's growth from a chloride, or of a silicide or an aluminide. The model also missed our pass mark on published processes for Co, Cu, Ni, Pt, W and four nitrides, with no silicide or aluminide among them. They were listed beforehand, but the model was then changed after runs on closely related cycles, and a few weren't calculated. In rev-vdW-DF2 it grew the metal in 13 of 15 that did (7 if every adsorbate crowds every other, and 4 in RPBE), though two of those were only a Cu precursor's own decomposition. The count stayed at 13 until more of nitrogen's steps were added, which made it 14, but that came after these results had been seen, so the gain is no test. It grew the metal in just 2 of 12 more that had been set aside as poorer tests. It grew a conducting nitride in 2 of 10 that did, and only from 450 °C. Of 28 that gave an oxide, another nitride or nothing, it wrongly grew the conductor in 11 (4 with that crowding), and nothing in 14. With O₂ or O₃ as the only co-reactant, all 12 processes of Co, Cu, Ni and W really gave oxides, but it gave the metal in 7. It was off by a mean 122 K (23% of the absolute temperature; +89 K with its sign) in 11 lowest reported temperatures of growth, most of all on the nitrides, against 79 K for guessing their median. In 11 temperatures of decomposition, many only bounds and none on Cu or Ni, it was off by 264 K (51%; +264 K), or 135 K (26%; +84 K) with graphite, against 66 K. Those figures count as 650 °C the 2 that didn't grow below that, and the 7 that didn't decompose (1 with graphite)."], "members": [{"member": "Al(C2H5)3", "note": "None up to 923 K in rev-vdW-DF2, r²SCAN+rVV10, optB88-vdW and RPBE. The cycles already deposit from 648 K in rev-vdW-DF2 (solid C), 723 K in r²SCAN+rVV10 (solid C) and 673 K in optB88-vdW (solid C), and only the favouring of that solid keeps this from counting. How much of it would form wasn't calculated. As the precursor lands, a ligand already lets go of much of its hold on the metal, so its binding includes that, and its first barriers aren't those of the whole molecule. Whether a search finds such a form is partly chance, and can make similar precursors' binding differ by over 2 eV. The precursor's carbon has no sink in the model's main runs, so any that stays shuts the face, and limits the growth by assumption. A lack of deposition by the precursor alone, or a window's upper end, is therefore no sign that it's stable. In the other limit, if its carbon can also become graphite with no barrier, which may be too easy, the precursor alone first goes on depositing at 325 °C in rev-vdW-DF2. Only bare C atoms and chains become graphite, so any other fragments can jam the face, and delay that by over 100 K. At 375 to 400 °C in optB88-vdW the cycles don't settle, but swing, and their mean is given. Such swings need the model's uniform layer, and may not be real. In rev-vdW-DF2 at 275 and 350 to 400 °C a dose converts or removes nearly all of the main solid in the one layer within reach, so with a deeper reach it might go on. Near or below the simulated amounts of Cu* and C2H5*, DFT's layers rebuild the face or react, so their saturation is unsure, and a real face may go on reacting."}, {"member": "Al(CH3)2Cl and then H2", "note": "None up to 923 K in rev-vdW-DF2, r²SCAN+rVV10, optB88-vdW and RPBE. The cycles already deposit from 648 K in r²SCAN+rVV10 (solid C) and 548 K in RPBE (solid C), and only the favouring of that solid keeps this from counting. How much of it would form wasn't calculated. As the precursor lands, a ligand already lets go of much of its hold on the metal, so its binding includes that, and its first barriers aren't those of the whole molecule. Whether a search finds such a form is partly chance, and can make similar precursors' binding differ by over 2 eV. The precursor's carbon has no sink in the model's main runs, so any that stays shuts the face, and limits the growth by assumption. A lack of deposition by the precursor alone, or a window's upper end, is therefore no sign that it's stable. In the other limit, if its carbon can also become graphite with no barrier, which may be too easy, the precursor alone first goes on depositing at 325 °C in rev-vdW-DF2. Only bare C atoms and chains become graphite, so any other fragments can jam the face, and delay that by over 100 K. Growth counts as self-limited at 600 to 650 °C in optB88-vdW, but may not be saturated, since at up to 100 K less the deposit rises steeply with a longer dose. At 350 °C in rev-vdW-DF2; 400 °C in optB88-vdW the cycles don't settle, but swing, and their mean is given. Such swings need the model's uniform layer, and may not be real. In rev-vdW-DF2 at 350 to 400 °C a dose converts or removes nearly all of the main solid in the one layer within reach, so with a deeper reach it might go on. Near or below the simulated amounts of Cu* and CH3*, DFT's layers rebuild the face or react, so their saturation is unsure, and a real face may go on reacting."}, {"member": "Al(CH3)3", "note": "None up to 923 K in rev-vdW-DF2, r²SCAN+rVV10, optB88-vdW and RPBE. The cycles already deposit from 673 K in rev-vdW-DF2 (solid C), 698 K in optB88-vdW (solid C) and 673 K in RPBE (solid C), and only the favouring of that solid keeps this from counting. How much of it would form wasn't calculated. As the precursor lands, a ligand already lets go of much of its hold on the metal, so its binding includes that, and its first barriers aren't those of the whole molecule. Whether a search finds such a form is partly chance, and can make similar precursors' binding differ by over 2 eV. The precursor's carbon has no sink in the model's main runs, so any that stays shuts the face, and limits the growth by assumption. A lack of deposition by the precursor alone, or a window's upper end, is therefore no sign that it's stable. In the other limit, if its carbon can also become graphite with no barrier, which may be too easy, the precursor alone first goes on depositing at 325 °C in rev-vdW-DF2. Only bare C atoms and chains become graphite, so any other fragments can jam the face, and delay that by over 100 K. At 400 °C in optB88-vdW the cycles don't settle, but swing, and their mean is given. Such swings need the model's uniform layer, and may not be real. Near or below the simulated amounts of Cu* and CH3*, DFT's layers rebuild the face or react, so their saturation is unsure, and a real face may go on reacting."}, {"member": "Al(CH3)3 and then H2", "note": "None up to 923 K in rev-vdW-DF2, r²SCAN+rVV10, optB88-vdW and RPBE. The cycles already deposit from 723 K in rev-vdW-DF2 (solid C), 648 K in r²SCAN+rVV10 (solid C) and 723 K in optB88-vdW (solid C), and only the favouring of that solid keeps this from counting. How much of it would form wasn't calculated. As the precursor lands, a ligand already lets go of much of its hold on the metal, so its binding includes that, and its first barriers aren't those of the whole molecule. Whether a search finds such a form is partly chance, and can make similar precursors' binding differ by over 2 eV. The precursor's carbon has no sink in the model's main runs, so any that stays shuts the face, and limits the growth by assumption. A lack of deposition by the precursor alone, or a window's upper end, is therefore no sign that it's stable. In the other limit, if its carbon can also become graphite with no barrier, which may be too easy, the precursor alone first goes on depositing at 325 °C in rev-vdW-DF2. Only bare C atoms and chains become graphite, so any other fragments can jam the face, and delay that by over 100 K. At 350 °C in rev-vdW-DF2; 400 °C in optB88-vdW the cycles don't settle, but swing, and their mean is given. Such swings need the model's uniform layer, and may not be real. In rev-vdW-DF2 at 350 to 400 °C a dose converts or removes nearly all of the main solid in the one layer within reach, so with a deeper reach it might go on. Near or below the simulated amounts of Cu* and CH3*, DFT's layers rebuild the face or react, so their saturation is unsure, and a real face may go on reacting."}, {"member": "Al(CH3CH(CH2)CH3)3", "note": "None up to 923 K in rev-vdW-DF2 and RPBE. Perhaps lower in r²SCAN+rVV10 and optB88-vdW. The cycles already deposit from 448 K in rev-vdW-DF2 (solid C), and only the favouring of that solid keeps this from counting. How much of it would form wasn't calculated. As the precursor lands, a ligand already lets go of much of its hold on the metal, so its binding includes that, and its first barriers aren't those of the whole molecule. Whether a search finds such a form is partly chance, and can make similar precursors' binding differ by over 2 eV. The precursor's carbon has no sink in the model's main runs, so any that stays shuts the face, and limits the growth by assumption. A lack of deposition by the precursor alone, or a window's upper end, is therefore no sign that it's stable. In the other limit, if its carbon can also become graphite with no barrier, which may be too easy, the precursor alone first goes on depositing at 325 °C in rev-vdW-DF2. Only bare C atoms and chains become graphite, so any other fragments can jam the face, and delay that by over 100 K. In rev-vdW-DF2 at 50 to 400 °C a dose converts or removes nearly all of the main solid in the one layer within reach, so with a deeper reach it might go on. Near or below the simulated amounts of Cu* and CH*, DFT's layers rebuild the face or react, so their saturation is unsure, and a real face may go on reacting.", "r²SCAN+rVV10": 323.0, "optB88-vdW": 323.0}, {"member": "Al(N(CH3)2)3 and then H2", "note": "None up to 923 K in rev-vdW-DF2, r²SCAN+rVV10, optB88-vdW and RPBE. In rev-vdW-DF2 it may lie at a temperature above 673 K whose equations couldn't be integrated. The cycles already deposit from 573 K in rev-vdW-DF2 (solid C), and only the favouring of that solid keeps this from counting. How much of it would form wasn't calculated. As the precursor lands, a ligand already lets go of much of its hold on the metal, so its binding includes that, and its first barriers aren't those of the whole molecule. Whether a search finds such a form is partly chance, and can make similar precursors' binding differ by over 2 eV. The precursor's carbon has no sink in the model's main runs, so any that stays shuts the face, and limits the growth by assumption. A lack of deposition by the precursor alone, or a window's upper end, is therefore no sign that it's stable. In the other limit, if its carbon can also become graphite with no barrier, which may be too easy, the precursor alone first goes on depositing at 325 °C in rev-vdW-DF2. Only bare C atoms and chains become graphite, so any other fragments can jam the face, and delay that by over 100 K. At 200 °C in rev-vdW-DF2; 325 °C in r²SCAN+rVV10; 250 to 275 °C in optB88-vdW; 250 to 275 and 325 to 350 °C in RPBE the cycles don't settle, but swing, and their mean is given. Such swings need the model's uniform layer, and may not be real. In rev-vdW-DF2 at 150 °C a dose converts or removes nearly all of the main solid in the one layer within reach, so with a deeper reach it might go on. Near or below the simulated amounts of Cu* and N*, DFT's layers rebuild the face or react, so their saturation is unsure, and a real face may go on reacting."}, {"member": "AlCl3 and then H2", "note": "None up to 923 K in rev-vdW-DF2, r²SCAN+rVV10, optB88-vdW and RPBE. As the precursor lands, a ligand already lets go of much of its hold on the metal, so its binding includes that, and its first barriers aren't those of the whole molecule. Whether a search finds such a form is partly chance, and can make similar precursors' binding differ by over 2 eV. The precursor's carbon has no sink in the model's main runs, so any that stays shuts the face, and limits the growth by assumption. A lack of deposition by the precursor alone, or a window's upper end, is therefore no sign that it's stable. In the other limit, if its carbon can also become graphite with no barrier, which may be too easy, the precursor alone first goes on depositing at 325 °C in rev-vdW-DF2. Only bare C atoms and chains become graphite, so any other fragments can jam the face, and delay that by over 100 K. No calculated solid limits how fast AlHCl2 can leave, so that volatility is assumed. Near or below the simulated amounts of Cu* and Cl*, DFT's layers rebuild the face or react, so their saturation is unsure, and a real face may go on reacting."}, {"member": "AlH(CH3)2", "note": "None up to 923 K in r²SCAN+rVV10 and optB88-vdW. Perhaps lower in rev-vdW-DF2. With shared crowding, none. The cycles already deposit from 373 K in optB88-vdW (solid C), and only the favouring of that solid keeps this from counting. How much of it would form wasn't calculated. At 50 °C rev-vdW-DF2 favours solid Al4C3 after AlH(CH3)2, by 0.12 eV an atom. The model keeps such atoms on top, for another dose to remove, so a real film may be less pure, or that solid. As the precursor lands, a ligand already lets go of much of its hold on the metal, so its binding includes that, and its first barriers aren't those of the whole molecule. Whether a search finds such a form is partly chance, and can make similar precursors' binding differ by over 2 eV. The precursor's carbon has no sink in the model's main runs, so any that stays shuts the face, and limits the growth by assumption. A lack of deposition by the precursor alone, or a window's upper end, is therefore no sign that it's stable. In the other limit, if its carbon can also become graphite with no barrier, which may be too easy, the precursor alone first goes on depositing at 325 °C in rev-vdW-DF2. Only bare C atoms and chains become graphite, so any other fragments can jam the face, and delay that by over 100 K. In rev-vdW-DF2 at 50 to 175 and 350 to 400 °C a dose converts or removes nearly all of the main solid in the one layer within reach, so with a deeper reach it might go on. Near or below the simulated amounts of Cu*, CH3* and CH*, DFT's layers rebuild the face or react, so their saturation is unsure, and a real face may go on reacting.", "rev-vdW-DF2": 323.0, "RPBE": 398.0}, {"member": "AlH3(N(CH3)3)", "note": "None up to 923 K in rev-vdW-DF2, r²SCAN+rVV10, optB88-vdW and RPBE. As the precursor lands, a ligand already lets go of much of its hold on the metal, so its binding includes that, and its first barriers aren't those of the whole molecule. Whether a search finds such a form is partly chance, and can make similar precursors' binding differ by over 2 eV. The precursor's carbon has no sink in the model's main runs, so any that stays shuts the face, and limits the growth by assumption. A lack of deposition by the precursor alone, or a window's upper end, is therefore no sign that it's stable. In the other limit, if its carbon can also become graphite with no barrier, which may be too easy, the precursor alone first goes on depositing at 325 °C in rev-vdW-DF2. Only bare C atoms and chains become graphite, so any other fragments can jam the face, and delay that by over 100 K. In rev-vdW-DF2 at 50 to 400 °C a dose converts or removes nearly all of the main solid in the one layer within reach, so with a deeper reach it might go on. Near or below the simulated amounts of Cu*, DFT's layers rebuild the face or react, so their saturation is unsure, and a real face may go on reacting."}, {"member": "AlI3 and then H2", "note": "None up to 923 K in rev-vdW-DF2, r²SCAN+rVV10, optB88-vdW and RPBE. As the precursor lands, a ligand already lets go of much of its hold on the metal, so its binding includes that, and its first barriers aren't those of the whole molecule. Whether a search finds such a form is partly chance, and can make similar precursors' binding differ by over 2 eV. The precursor's carbon has no sink in the model's main runs, so any that stays shuts the face, and limits the growth by assumption. A lack of deposition by the precursor alone, or a window's upper end, is therefore no sign that it's stable. In the other limit, if its carbon can also become graphite with no barrier, which may be too easy, the precursor alone first goes on depositing at 325 °C in rev-vdW-DF2. Only bare C atoms and chains become graphite, so any other fragments can jam the face, and delay that by over 100 K. Up to 400 °C the film is etched as CuI in only some functionals (350 to 400 °C in RPBE), so that may be their error. At 350 °C that gas's vapour pressure is about 1e-5 Pa in rev-vdW-DF2, 1e-9 Pa in r²SCAN+rVV10, 1e-6 Pa in optB88-vdW and 1e2 Pa in RPBE. Near or below the simulated amounts of Cu* and I*, DFT's layers rebuild the face or react, so their saturation is unsure, and a real face may go on reacting."}]}, {"quantity": "the width of the film's window of self-limited growth up to 400 °C, in K (25 for each temperature in it)", "methods_and_checks": ["Our own mean-field simulations of thermal ALD on one face of the film, every 25 °C from 50 to 650 °C, with rate constants from plane-wave DFT: rev-vdW-DF2's structures and vibrations, and each functional's single points. Doses are 10 Pa of the precursor for 2 s and 100 Pa of each co-reactant for 10 s. optB88-vdW is close kin to rev-vdW-DF2, and RPBE has no dispersion, which can give a molecule a false barrier to landing. The model has only the film's own surface and buries free carbon only where a quantity says so, so it can miss the decomposition that ends a real window. It assumes that by-products never return, so that an uphill cycle can run, that a dose of Si or B limits itself, and that just one layer of a compound film can react in a cycle, and mixes freely. It also assumes that H and a co-reactant's own species don't crowd the precursor's, though in DFT's layers they do. Many windows rest on that, so a note gives rev-vdW-DF2's value with shared crowding where it differs. Each cycle has its own list of steps, whose choice can change a carbon-bearing precursor's growth hundreds of times, and decide whether there is any. A full layer can jam, since a step's products need their whole size in it, which can give a false lack of growth. Growth can be very sensitive to those sizes: making one residue 7% smaller cut one cycle's a hundredfold, and giving fragments that differ only in H their own sizes, in place of one, moved some onsets by over 200 K, in several functionals alike. Growth counts as the film's where it's near its composition, the precursor doesn't go on depositing with its residues, and no one foreign solid stays favoured, with over one atom a nm² of its foreign elements on the face, through all the doses (in unlimited growth, the precursor's) of the last cycle, or of most of the last ones where they swing. One usually is after some dose, so a real film may be impure. Growth doesn't count as self-limited where a longer dose of the precursor, or of a co-reactant with Al or Zn, was found to raise the deposit steeply, to several layers. All four functionals put every checked deposition from a halide, a carbonyl or RuO4 too far uphill, by about half of its enthalpy's mean size, so a lack of growth, or etching, may be false even where they agree. This model missed our pass mark against published processes (70% of each outcome right, and temperatures within 50 K, better than guessing their median and 75% in order). So did an earlier version, whose cases guided its changes. It ran at its own doses, on flat faces, and is fitted to no case, but wasn't built blind to any. Growth counted, self-limited or not, at any temperature that the paper tried, unless one foreign solid stayed favoured. The figures are rev-vdW-DF2's. Its new cases are too few for a pass. Of 6 processes that grew the metal, it grew it in 3, but all of those are just old cases with one more dose. In 6 that grew an oxide or a nitride, it grew no metal, but nothing else either. For 7 precursors, its temperatures of decomposition were a mean 219 K from the published ones (42% of the absolute temperature; +162 K with its sign), or 120 K (23%; +40 K) if their carbon can become graphite, against 85 K for guessing their median. Many of the published ones are only upper bounds, and one is disputed. On the old cases, which are no test of the changes, it grew the metal in 19 of the 24 that did (RPBE in 4, and rev-vdW-DF2 in 2 if every adsorbate crowds every other), and wrongly in 3 of the 11 that didn't. It was off by 78 K (16%; +58 K) in 18 lowest reported temperatures of growth, against 47 K for guessing, and by 267 K (50%; +255 K) in 8 of decomposition, or 126 K (24%; +37 K) with graphite, against 86 K. Temperatures outside 50 to 650 °C count as those ends, and without graphite 9 of the 15 precursors didn't decompose below 650 °C. Most of the processes that grew the metal burn the ligands of Ru, Rh or Ir, and none confirms the model's growth from a chloride, or of a silicide or an aluminide. The model also missed our pass mark on published processes for Co, Cu, Ni, Pt, W and four nitrides, with no silicide or aluminide among them. They were listed beforehand, but the model was then changed after runs on closely related cycles, and a few weren't calculated. In rev-vdW-DF2 it grew the metal in 13 of 15 that did (7 if every adsorbate crowds every other, and 4 in RPBE), though two of those were only a Cu precursor's own decomposition. The count stayed at 13 until more of nitrogen's steps were added, which made it 14, but that came after these results had been seen, so the gain is no test. It grew the metal in just 2 of 12 more that had been set aside as poorer tests. It grew a conducting nitride in 2 of 10 that did, and only from 450 °C. Of 28 that gave an oxide, another nitride or nothing, it wrongly grew the conductor in 11 (4 with that crowding), and nothing in 14. With O₂ or O₃ as the only co-reactant, all 12 processes of Co, Cu, Ni and W really gave oxides, but it gave the metal in 7. It was off by a mean 122 K (23% of the absolute temperature; +89 K with its sign) in 11 lowest reported temperatures of growth, most of all on the nitrides, against 79 K for guessing their median. In 11 temperatures of decomposition, many only bounds and none on Cu or Ni, it was off by 264 K (51%; +264 K), or 135 K (26%; +84 K) with graphite, against 66 K. Those figures count as 650 °C the 2 that didn't grow below that, and the 7 that didn't decompose (1 with graphite)."], "members": [{"member": "Al(C2H5)3", "note": "As the precursor lands, a ligand already lets go of much of its hold on the metal, so its binding includes that, and its first barriers aren't those of the whole molecule. Whether a search finds such a form is partly chance, and can make similar precursors' binding differ by over 2 eV. The precursor's carbon has no sink in the model's main runs, so any that stays shuts the face, and limits the growth by assumption. A lack of deposition by the precursor alone, or a window's upper end, is therefore no sign that it's stable. In the other limit, if its carbon can also become graphite with no barrier, which may be too easy, the precursor alone first goes on depositing at 325 °C in rev-vdW-DF2. Only bare C atoms and chains become graphite, so any other fragments can jam the face, and delay that by over 100 K. At 375 to 400 °C in optB88-vdW the cycles don't settle, but swing, and their mean is given. Such swings need the model's uniform layer, and may not be real. In rev-vdW-DF2 at 275 and 350 to 400 °C a dose converts or removes nearly all of the main solid in the one layer within reach, so with a deeper reach it might go on. Near or below the simulated amounts of Cu* and C2H5*, DFT's layers rebuild the face or react, so their saturation is unsure, and a real face may go on reacting.", "rev-vdW-DF2": 0.0, "r²SCAN+rVV10": 0.0, "optB88-vdW": 0.0, "RPBE": 0.0}, {"member": "Al(CH3)2Cl and then H2", "note": "As the precursor lands, a ligand already lets go of much of its hold on the metal, so its binding includes that, and its first barriers aren't those of the whole molecule. Whether a search finds such a form is partly chance, and can make similar precursors' binding differ by over 2 eV. The precursor's carbon has no sink in the model's main runs, so any that stays shuts the face, and limits the growth by assumption. A lack of deposition by the precursor alone, or a window's upper end, is therefore no sign that it's stable. In the other limit, if its carbon can also become graphite with no barrier, which may be too easy, the precursor alone first goes on depositing at 325 °C in rev-vdW-DF2. Only bare C atoms and chains become graphite, so any other fragments can jam the face, and delay that by over 100 K. Growth counts as self-limited at 600 to 650 °C in optB88-vdW, but may not be saturated, since at up to 100 K less the deposit rises steeply with a longer dose. At 350 °C in rev-vdW-DF2; 400 °C in optB88-vdW the cycles don't settle, but swing, and their mean is given. Such swings need the model's uniform layer, and may not be real. In rev-vdW-DF2 at 350 to 400 °C a dose converts or removes nearly all of the main solid in the one layer within reach, so with a deeper reach it might go on. Near or below the simulated amounts of Cu* and CH3*, DFT's layers rebuild the face or react, so their saturation is unsure, and a real face may go on reacting.", "rev-vdW-DF2": 0.0, "r²SCAN+rVV10": 0.0, "optB88-vdW": 0.0, "RPBE": 0.0}, {"member": "Al(CH3)3", "note": "As the precursor lands, a ligand already lets go of much of its hold on the metal, so its binding includes that, and its first barriers aren't those of the whole molecule. Whether a search finds such a form is partly chance, and can make similar precursors' binding differ by over 2 eV. The precursor's carbon has no sink in the model's main runs, so any that stays shuts the face, and limits the growth by assumption. A lack of deposition by the precursor alone, or a window's upper end, is therefore no sign that it's stable. In the other limit, if its carbon can also become graphite with no barrier, which may be too easy, the precursor alone first goes on depositing at 325 °C in rev-vdW-DF2. Only bare C atoms and chains become graphite, so any other fragments can jam the face, and delay that by over 100 K. At 400 °C in optB88-vdW the cycles don't settle, but swing, and their mean is given. Such swings need the model's uniform layer, and may not be real. Near or below the simulated amounts of Cu* and CH3*, DFT's layers rebuild the face or react, so their saturation is unsure, and a real face may go on reacting.", "rev-vdW-DF2": 0.0, "r²SCAN+rVV10": 0.0, "optB88-vdW": 0.0, "RPBE": 0.0}, {"member": "Al(CH3)3 and then H2", "note": "As the precursor lands, a ligand already lets go of much of its hold on the metal, so its binding includes that, and its first barriers aren't those of the whole molecule. Whether a search finds such a form is partly chance, and can make similar precursors' binding differ by over 2 eV. The precursor's carbon has no sink in the model's main runs, so any that stays shuts the face, and limits the growth by assumption. A lack of deposition by the precursor alone, or a window's upper end, is therefore no sign that it's stable. In the other limit, if its carbon can also become graphite with no barrier, which may be too easy, the precursor alone first goes on depositing at 325 °C in rev-vdW-DF2. Only bare C atoms and chains become graphite, so any other fragments can jam the face, and delay that by over 100 K. At 350 °C in rev-vdW-DF2; 400 °C in optB88-vdW the cycles don't settle, but swing, and their mean is given. Such swings need the model's uniform layer, and may not be real. In rev-vdW-DF2 at 350 to 400 °C a dose converts or removes nearly all of the main solid in the one layer within reach, so with a deeper reach it might go on. Near or below the simulated amounts of Cu* and CH3*, DFT's layers rebuild the face or react, so their saturation is unsure, and a real face may go on reacting.", "rev-vdW-DF2": 0.0, "r²SCAN+rVV10": 0.0, "optB88-vdW": 0.0, "RPBE": 0.0}, {"member": "Al(CH3CH(CH2)CH3)3", "note": "As the precursor lands, a ligand already lets go of much of its hold on the metal, so its binding includes that, and its first barriers aren't those of the whole molecule. Whether a search finds such a form is partly chance, and can make similar precursors' binding differ by over 2 eV. The precursor's carbon has no sink in the model's main runs, so any that stays shuts the face, and limits the growth by assumption. A lack of deposition by the precursor alone, or a window's upper end, is therefore no sign that it's stable. In the other limit, if its carbon can also become graphite with no barrier, which may be too easy, the precursor alone first goes on depositing at 325 °C in rev-vdW-DF2. Only bare C atoms and chains become graphite, so any other fragments can jam the face, and delay that by over 100 K. In rev-vdW-DF2 at 50 to 400 °C a dose converts or removes nearly all of the main solid in the one layer within reach, so with a deeper reach it might go on. Near or below the simulated amounts of Cu* and CH*, DFT's layers rebuild the face or react, so their saturation is unsure, and a real face may go on reacting.", "rev-vdW-DF2": 0.0, "r²SCAN+rVV10": 0.0, "optB88-vdW": 0.0, "RPBE": 0.0}, {"member": "Al(N(CH3)2)3 and then H2", "note": "As the precursor lands, a ligand already lets go of much of its hold on the metal, so its binding includes that, and its first barriers aren't those of the whole molecule. Whether a search finds such a form is partly chance, and can make similar precursors' binding differ by over 2 eV. The precursor's carbon has no sink in the model's main runs, so any that stays shuts the face, and limits the growth by assumption. A lack of deposition by the precursor alone, or a window's upper end, is therefore no sign that it's stable. In the other limit, if its carbon can also become graphite with no barrier, which may be too easy, the precursor alone first goes on depositing at 325 °C in rev-vdW-DF2. Only bare C atoms and chains become graphite, so any other fragments can jam the face, and delay that by over 100 K. At 200 °C in rev-vdW-DF2; 325 °C in r²SCAN+rVV10; 250 to 275 °C in optB88-vdW; 250 to 275 and 325 to 350 °C in RPBE the cycles don't settle, but swing, and their mean is given. Such swings need the model's uniform layer, and may not be real. In rev-vdW-DF2 at 150 °C a dose converts or removes nearly all of the main solid in the one layer within reach, so with a deeper reach it might go on. Near or below the simulated amounts of Cu* and N*, DFT's layers rebuild the face or react, so their saturation is unsure, and a real face may go on reacting.", "rev-vdW-DF2": 0.0, "r²SCAN+rVV10": 0.0, "optB88-vdW": 0.0, "RPBE": 0.0}, {"member": "AlCl3 and then H2", "note": "As the precursor lands, a ligand already lets go of much of its hold on the metal, so its binding includes that, and its first barriers aren't those of the whole molecule. Whether a search finds such a form is partly chance, and can make similar precursors' binding differ by over 2 eV. The precursor's carbon has no sink in the model's main runs, so any that stays shuts the face, and limits the growth by assumption. A lack of deposition by the precursor alone, or a window's upper end, is therefore no sign that it's stable. In the other limit, if its carbon can also become graphite with no barrier, which may be too easy, the precursor alone first goes on depositing at 325 °C in rev-vdW-DF2. Only bare C atoms and chains become graphite, so any other fragments can jam the face, and delay that by over 100 K. No calculated solid limits how fast AlHCl2 can leave, so that volatility is assumed. Near or below the simulated amounts of Cu* and Cl*, DFT's layers rebuild the face or react, so their saturation is unsure, and a real face may go on reacting.", "rev-vdW-DF2": 0.0, "r²SCAN+rVV10": 0.0, "optB88-vdW": 0.0, "RPBE": 0.0}, {"member": "AlH(CH3)2", "note": "As the precursor lands, a ligand already lets go of much of its hold on the metal, so its binding includes that, and its first barriers aren't those of the whole molecule. Whether a search finds such a form is partly chance, and can make similar precursors' binding differ by over 2 eV. The precursor's carbon has no sink in the model's main runs, so any that stays shuts the face, and limits the growth by assumption. A lack of deposition by the precursor alone, or a window's upper end, is therefore no sign that it's stable. In the other limit, if its carbon can also become graphite with no barrier, which may be too easy, the precursor alone first goes on depositing at 325 °C in rev-vdW-DF2. Only bare C atoms and chains become graphite, so any other fragments can jam the face, and delay that by over 100 K. In rev-vdW-DF2 at 50 to 175 and 350 to 400 °C a dose converts or removes nearly all of the main solid in the one layer within reach, so with a deeper reach it might go on. Near or below the simulated amounts of Cu*, CH3* and CH*, DFT's layers rebuild the face or react, so their saturation is unsure, and a real face may go on reacting.", "rev-vdW-DF2": 0.0, "r²SCAN+rVV10": 0.0, "optB88-vdW": 0.0, "RPBE": 0.0}, {"member": "AlH3(N(CH3)3)", "note": "As the precursor lands, a ligand already lets go of much of its hold on the metal, so its binding includes that, and its first barriers aren't those of the whole molecule. Whether a search finds such a form is partly chance, and can make similar precursors' binding differ by over 2 eV. The precursor's carbon has no sink in the model's main runs, so any that stays shuts the face, and limits the growth by assumption. A lack of deposition by the precursor alone, or a window's upper end, is therefore no sign that it's stable. In the other limit, if its carbon can also become graphite with no barrier, which may be too easy, the precursor alone first goes on depositing at 325 °C in rev-vdW-DF2. Only bare C atoms and chains become graphite, so any other fragments can jam the face, and delay that by over 100 K. In rev-vdW-DF2 at 50 to 400 °C a dose converts or removes nearly all of the main solid in the one layer within reach, so with a deeper reach it might go on. Near or below the simulated amounts of Cu*, DFT's layers rebuild the face or react, so their saturation is unsure, and a real face may go on reacting.", "rev-vdW-DF2": 0.0, "r²SCAN+rVV10": 0.0, "optB88-vdW": 0.0, "RPBE": 0.0}, {"member": "AlI3 and then H2", "note": "As the precursor lands, a ligand already lets go of much of its hold on the metal, so its binding includes that, and its first barriers aren't those of the whole molecule. Whether a search finds such a form is partly chance, and can make similar precursors' binding differ by over 2 eV. The precursor's carbon has no sink in the model's main runs, so any that stays shuts the face, and limits the growth by assumption. A lack of deposition by the precursor alone, or a window's upper end, is therefore no sign that it's stable. In the other limit, if its carbon can also become graphite with no barrier, which may be too easy, the precursor alone first goes on depositing at 325 °C in rev-vdW-DF2. Only bare C atoms and chains become graphite, so any other fragments can jam the face, and delay that by over 100 K. Up to 400 °C the film is etched as CuI in only some functionals (350 to 400 °C in RPBE), so that may be their error. At 350 °C that gas's vapour pressure is about 1e-5 Pa in rev-vdW-DF2, 1e-9 Pa in r²SCAN+rVV10, 1e-6 Pa in optB88-vdW and 1e2 Pa in RPBE. Near or below the simulated amounts of Cu* and I*, DFT's layers rebuild the face or react, so their saturation is unsure, and a real face may go on reacting.", "rev-vdW-DF2": 0.0, "r²SCAN+rVV10": 0.0, "optB88-vdW": 0.0, "RPBE": 0.0}], "agreement": {"margin": 25.0, "all methods but RPBE": {"on_each_member's_sign": {"agree": 0, "disagree": 0, "too_close_to_tell": 10}, "on_each_pair's_order": {"agree": 0, "disagree": 0, "too_close_to_tell": 45}}, "all methods": {"on_each_member's_sign": {"agree": 0, "disagree": 0, "too_close_to_tell": 10}, "on_each_pair's_order": {"agree": 0, "disagree": 0, "too_close_to_tell": 45}}, "r²SCAN+rVV10 against rev-vdW-DF2": {"on_each_member's_sign": {"agree": 0, "disagree": 0, "too_close_to_tell": 10}, "on_each_pair's_order": {"agree": 0, "disagree": 0, "too_close_to_tell": 45}, "mean_difference": 0.0, "mean_absolute_difference_as_percent_of_the_mean_size": null, "mean_absolute_difference_in_changes_between_members_as_percent_of_their_mean_size": null}, "optB88-vdW against rev-vdW-DF2": {"on_each_member's_sign": {"agree": 0, "disagree": 0, "too_close_to_tell": 10}, "on_each_pair's_order": {"agree": 0, "disagree": 0, "too_close_to_tell": 45}, "mean_difference": 0.0, "mean_absolute_difference_as_percent_of_the_mean_size": null, "mean_absolute_difference_in_changes_between_members_as_percent_of_their_mean_size": null}, "RPBE against rev-vdW-DF2": {"on_each_member's_sign": {"agree": 0, "disagree": 0, "too_close_to_tell": 10}, "on_each_pair's_order": {"agree": 0, "disagree": 0, "too_close_to_tell": 45}, "mean_difference": 0.0, "mean_absolute_difference_as_percent_of_the_mean_size": null, "mean_absolute_difference_in_changes_between_members_as_percent_of_their_mean_size": null}}}]}